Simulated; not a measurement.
{"formula": "LaPdAl2Ge", "space_group": "I4mm", "property": "plasma frequency and Fermi velocity", "method": {"name": "r²SCAN", "program": "The DFT code and BoltzTraP2 26.3.1", "known_error": "In our tests on 28 metals, its plasma frequencies missed the measured ones by 13% in the median and were mostly too high, most of all in the magnets Fe and FeSn, at 1.7 and 2.6 times the measured."}, "notes": ["BoltzTraP2 interpolated the bands from 180 irreducible k-points. The sums over the Fermi surface are at 300 K, without spin–orbit coupling. The plasma frequency is Drude's, unscreened. All electrons are taken to have one mean free path λ, which isn't calculated. Correlations that make electrons heavier are left out."], "structure": {"cell": {"a": 4.277, "c": 10.934}, "sites": [["La", "2a", 0, 0, 0], ["Pd", "2a", 0, 0, 0.3498], ["Al", "4b", 0, 0.5, 0.2389], ["Ge", "2a", 0, 0, 0.5805]], "relaxed_in": "r²SCAN", "starting_structure": "a guess, made by putting other elements into another crystal's structure, and relaxing or resizing it with learned potentials"}, "values": {"plasma_frequency_eV": 3.69, "rms_fermi_velocity_1e5_m_per_s": 6.33, "resistivity_times_mean_free_path_1e-16_ohm_m2": 23.9, "lowest_plasma_frequency_eV": 3.35, "highest_plasma_frequency_eV": 3.86, "resistivity_times_mean_free_path_along_best_axis_1e-16_ohm_m2": 22.7, "resistivity_times_mean_free_path_along_worst_axis_1e-16_ohm_m2": 26.7}, "ground_state": {"method": "r²SCAN", "program": "dft", "energy_above_hull_meV_per_atom": 0, "magnetic_order": "none"}, "notes_on_the_results": {"notes": ["The plasma frequency is 3.86 eV in the ab plane and 3.35 along c, with a root mean square of 3.69. On their own k-mesh, these sums have 0.26 states per eV and atom at the Fermi level.", "The resistivity times λ is 22.7 × 10⁻¹⁶ Ω m² in the ab plane and 26.7 along c, with a harmonic mean of 23.9."]}, "run_times": {"this_property": ["r²SCAN single point with band energies, 3 runs (5 atoms, 512 k-points): from 13 s (bands at 89 k-points) to 27 s (bands at 320 k-points) on 4 vCPUs (AMD EPYC), summing to 59 s.", "BoltzTraP2, band interpolation and Boltzmann transport, 2 runs (5 atoms, 4 bands): 7 s (89 irreducible k-points) and 9 s (180 irreducible k-points) on 4 vCPUs (AMD EPYC).", "Together these used 5.0 vCPU-minutes."]}}